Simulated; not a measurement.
{"formula": "BaRhSb", "space_group": "P2_1/c", "property": "plasma frequency and Fermi velocity", "method": {"name": "r²SCAN+rVV10", "program": "The DFT code and BoltzTraP2 26.3.1", "known_error": "In our tests on 28 metals, its plasma frequencies missed the measured ones by 13% in the median and were mostly too high, most of all in the magnets Fe and FeSn, at 1.7 and 2.6 times the measured."}, "notes": ["BoltzTraP2 interpolated the bands from 1308 irreducible k-points. The sums over the Fermi surface are at 300 K, without spin–orbit coupling. The plasma frequency is Drude's, unscreened. All electrons are taken to have one mean free path λ, which isn't calculated. Correlations that make electrons heavier are left out."], "caution": "The crystal's structure or ground state is in some doubt; see the notes after the results.", "values": {"plasma_frequency_eV": 1.55, "rms_fermi_velocity_1e5_m_per_s": 3.1, "resistivity_times_mean_free_path_1e-16_ohm_m2": 67.7, "lowest_plasma_frequency_eV": 1.34, "highest_plasma_frequency_eV": 1.65, "resistivity_times_mean_free_path_along_best_axis_1e-16_ohm_m2": 57.2, "resistivity_times_mean_free_path_along_worst_axis_1e-16_ohm_m2": 90.9}, "structure": {"cell": {"a": 6.761, "b": 6.975, "c": 8.377, "beta": 121.75}, "sites": [["Ba", "4e", 0.2071, 0.1383, 0.4117], ["Rh", "4e", 0.386, 0.6049, 0.3269], ["Sb", "4e", 0.2778, 0.6355, 0.5785]], "relaxed_in": "r²SCAN+rVV10", "starting_structure": "a guess, made by putting other elements into another crystal's structure, and relaxing or resizing it with learned potentials"}, "ground_state": {"method": "r²SCAN+rVV10", "program": "dft", "energy_above_hull_meV_per_atom": 0, "magnetic_order": "none"}, "notes_on_the_results": {"notes": ["The plasma frequency is 1.65 eV along b, 1.64 at 13° from a and 1.34 at 13° from the normal to the ab plane, with a root mean square of 1.55. On their own k-mesh, these sums have 0.27 states per eV and atom at the Fermi level.", "The resistivity times λ is 57.2 × 10⁻¹⁶ Ω m² along b, 63.0 at 15° from a and 90.9 at 15° from the normal to the ab plane, with a harmonic mean of 67.7.", "The remaining notes are on the crystal's structure and ground state.", "Learned potentials relaxed some other structures of this formula and put them higher, and DFT didn't calculate them, so one may still be lower."]}, "run_times": {"this_property": ["r²SCAN+rVV10 single point with band energies, 7 runs (12 atoms, 150 k-points): from 10 s (bands at 77 k-points) to 81 s (bands at 1,308 k-points) on 16 vCPUs, summing to 4.8 min.", "BoltzTraP2, band interpolation and Boltzmann transport, 4 runs (12 atoms, 4 bands): from 3 s (77 irreducible k-points) to 10 s (1,308 irreducible k-points) on 4 vCPUs (AMD EPYC), summing to 20 s.", "Together these used 78 vCPU-minutes."]}}